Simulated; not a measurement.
{"material": "C2/c BiO₂(100) on Pbcn Rh₂O₃(100)", "family": "junctions of semiconductors and insulators", "design": {"substrate": "Rh2O3", "film": "BiO2", "fit": 1}, "method": "One abrupt interface between two stoichiometric slabs in vacuum, at 0 K, with the film strained to the substrate. Each crystal was relaxed beforehand in r²SCAN+rVV10 in VASP. The learned potential PET-MAD ranked its faces and endings, and with D3 chose the arrangement, and but for a ferromagnet set the film's thinning and inner displacements and each slab's far face, which DFT holds as they are. r²SCAN+rVV10 in our DFT code (PAW, 480 eV, dipole correction) relaxed up to 6 Å on each side of the interface, and the same atoms of each slab alone, for up to three pairs of endings. The values are those of the pair with the highest work of separation less what its two cuts cost in the potential. Band edges are those of the unstrained bulk crystals in HSE06, plus any spin–orbit shift from r²SCAN in VASP, lined up by the atoms' potentials in each slab's middle, and followed to the interface along any field there.", "check_against_measurements": {"summary": "The valence offsets were compared with published measurements on 103 pairs, whatever face was measured, and the conduction offsets on 40, many of them derived from measured gaps. They were 0.91 and 0.93 eV off (root mean square). Half of the valence offsets were within 0.38 eV, but 19 missed by over 1 eV, and the worst by 3.9 eV. Sorted afterwards, those with a face that is said to be made neutral by a partly filled plane, or with a warning of a field, did no better than predicting no change, and those with a gap of over 6 eV were about 1.2 eV off. The work and the dipole are unchecked. About a fifth of the library was added after this comparison: most of its magnets, ordered alloys and semimetals, every crystal of over 24 atoms, and those with Pr, Nd or a noble gas.", "properties": {"valence offset": {"bar": "missed, with a mean error in a change of 0.92 eV, against a bar of 0.35 and 1.76 for predicting no change", "least_change_taken_as_resolved": "0.95 eV"}, "conduction offset": {"bar": "missed, with a mean error in a change of 0.70 eV, against a bar of 0.35 and 1.42 for predicting no change", "least_change_taken_as_resolved": "0.95 eV"}}}, "known_limit": "An outer plane is only partly filled on BiO₂(100) (which keeps Bi of a plane of Bi₂). Such a face's bare levels may be far from a real surface's, and so may the line-up where the crystals hardly bond. The comparison with measurements didn't count these among its partly filled polar planes. Our DFT code often warns that a k-mesh, which is shifted off Γ, lacks the crystal's symmetry. For 107 bulk crystals with that warning, the HSE06 gaps were within 0.1 eV of VASP's. Its effect on the slabs is untested.", "warnings": ["Nothing tests whether the two crystals would react, or whether this interface could be grown. Other faces, endings or oxygen contents can give very different values."], "substrate": {"formula": "Rh2O3", "space_group": "Pbcn", "lattice_lengths_A": [7.244, 5.177, 5.38], "face": "(100)", "cells_in_the_ending": 1, "outer_planes_before_relaxing": "O₂, Rh₂ at 0.3 Å, O₂ at 1.1 Å, Rh₂ at 1.9 Å", "hse06_gap_eV": 2.56, "spin_orbit_coupling_included": true, "bare_ionisation_energy_eV": 6.06, "bare_electron_affinity_eV": 3.5}, "film": {"formula": "BiO2", "space_group": "C2/c", "lattice_lengths_A": [12.357, 5.165, 5.562], "face": "(100)", "cells_in_the_ending": 1, "outer_planes_before_relaxing": "Bi, O₂ at 1.1 Å, O₂ at 2.1 Å, Bi₂ at 2.9 Å", "hse06_gap_eV": 2.31, "spin_orbit_coupling_included": true, "bare_ionisation_energy_eV": 6.16, "bare_electron_affinity_eV": 3.85}, "fit": "1 cell of BiO₂(100) on 1 of Rh₂O₃(100), with [010] along [010], in 27.9 Å² and 118 atoms; the film is strained by +0.2% and −3.3% in the plane and +1.1% along its normal", "values": {"valence_offset_eV": -1.09, "conduction_offset_eV": -1.35, "work_of_separation_J_per_m2": 1.32, "shortest_distance_across_A": 2.15, "interface_dipole_eV": -0.99, "alignment": "staggered (type II), with the lower conduction edge in BiO₂ and the higher valence edge in Rh₂O₃"}, "standard_errors": {}, "definitions": {"valence_offset_eV": "The film's valence edge less the substrate's.", "conduction_offset_eV": "The film's conduction edge less the substrate's.", "work_of_separation_J_per_m2": "The energy to part the interface into two relaxed slabs, with the film still strained.", "shortest_distance_across_A": "The shortest distance between an atom of the substrate and one of the film.", "interface_dipole_eV": "How far joining raises the film's levels against the substrate's, from where a common vacuum level puts them."}, "search": ["the learned potential PET-MAD, with D3's dispersion, relaxed 32 placings, and has a work of separation of 1.48 J/m² for this one", "Rh₂O₃ ends, before relaxing and in one cell of its face, in O₂, Rh₂ at 0.3 Å, O₂ at 1.1 Å, Rh₂ at 1.9 Å", "BiO₂ ends, before relaxing and in one cell of its face, in Bi, O₂ at 1.1 Å, O₂ at 2.1 Å, Bi₂ at 2.9 Å"], "other_endings": [], "bonding": "shortest distance across 2.15 Å (O–Rh, the film's atom first); contacts within 1.17 times their covalent radii and 0.7 Å of both atoms' shortest: O–Rh 7.2 per nm² at 2.15–2.16 Å, Bi–O 3.6 per nm² at 2.27 Å", "structure": {"cell_A": [[5.177, 0.0, 0.0], [0.0, 5.38, 0.0], [0.0, 0.0, 61.44]], "symbols": "O O Rh Rh O O Rh Rh O O O O Rh Rh O O Rh Rh O O O O Rh Rh O O Rh Rh O O O O Rh Rh O O Rh Rh O O O O Rh Rh O O Rh Rh O O O O Rh Rh O O Rh Rh O O O O Rh Rh O O Rh Rh O O Bi O O O O Bi Bi O O O O Bi Bi O O O O Bi Bi O O O O Bi Bi O O O O Bi Bi O O O O Bi Bi O O O O Bi Bi O O O O Bi", "substrate_atoms": 70, "positions_from_the_learned_potential_A": [[0.54, 2.04, 6.78], [4.63, 4.73, 6.77], [1.22, 0.2, 7.11], [3.96, 2.89, 7.11], [2.32, 4.04, 7.78], [2.85, 1.35, 7.78], [3.86, 5.21, 8.59], [1.31, 2.52, 8.6], [4.62, 3.27, 8.95], [0.55, 0.58, 8.95], [3.13, 0.61, 10.38], [2.04, 3.3, 10.38], [3.87, 2.52, 10.71], [1.3, 5.21, 10.71], [0.26, 1.34, 11.48], [4.92, 4.03, 11.48], [1.3, 2.85, 12.25], [3.88, 0.16, 12.25], [2.04, 4.77, 12.57], [3.14, 2.08, 12.57], [0.55, 2.08, 14.0], [4.63, 4.77, 14.0], [1.29, 0.16, 14.33], [3.88, 2.85, 14.33], [2.33, 4.04, 15.1], [2.85, 1.34, 15.1], [3.88, 5.22, 15.87], [1.29, 2.53, 15.87], [4.63, 3.3, 16.2], [0.55, 0.61, 16.2], [3.14, 0.61, 17.62], [2.04, 3.3, 17.62], [3.88, 2.53, 17.95], [1.3, 5.22, 17.95], [0.26, 1.34, 18.72], [4.92, 4.04, 18.72], [1.3, 2.85, 19.49], [3.88, 0.16, 19.49], [2.04, 4.77, 19.82], [3.14, 2.08, 19.82], [0.55, 2.08, 21.25], [4.63, 4.77, 21.25], [1.29, 0.16, 21.57], [3.88, 2.85, 21.57], [2.33, 4.04, 22.34], [2.85, 1.34, 22.34], [3.88, 5.22, 23.12], [1.29, 2.53, 23.12], [4.63, 3.3, 23.44], [0.55, 0.61, 23.44], [3.14, 0.61, 24.87], [2.04, 3.3, 24.87], [3.88, 2.53, 25.19], [1.3, 5.22, 25.19], [0.26, 1.35, 25.97], [4.92, 4.04, 25.97], [1.31, 2.86, 26.74], [3.87, 0.17, 26.73], [2.04, 4.77, 27.07], [3.14, 2.08, 27.06], [0.58, 2.11, 28.49], [4.6, 4.82, 28.49], [1.28, 0.17, 28.85], [3.89, 2.86, 28.81], [2.33, 4.01, 29.66], [2.85, 1.33, 29.68], [3.9, 5.15, 30.4], [1.27, 2.47, 30.4], [4.69, 3.36, 30.58], [0.53, 0.63, 30.65], [1.04, 2.33, 54.67], [1.96, 4.16, 54.15], [2.91, 1.53, 54.12], [0.35, 1.03, 53.01], [4.8, 3.5, 53.17], [1.23, 4.63, 52.29], [3.72, 1.93, 52.27], [2.1, 2.95, 51.37], [2.92, 0.2, 51.44], [0.36, 5.12, 50.47], [4.59, 2.43, 50.45], [3.83, 4.28, 49.34], [1.12, 1.59, 49.34], [4.62, 0.72, 48.22], [0.32, 3.41, 48.22], [2.84, 2.87, 47.23], [2.1, 0.18, 47.24], [3.77, 1.19, 46.38], [1.18, 3.89, 46.38], [4.69, 4.89, 45.51], [0.26, 2.21, 45.51], [2.92, 1.67, 44.53], [2.03, 4.36, 44.53], [1.24, 0.8, 43.41], [3.7, 3.49, 43.41], [2.03, 2.62, 42.3], [2.91, 5.31, 42.29], [0.25, 4.77, 41.31], [4.69, 2.08, 41.31], [1.18, 3.09, 40.45], [3.77, 0.4, 40.45], [2.1, 1.41, 39.59], [2.85, 4.1, 39.59], [0.33, 3.57, 38.61], [4.62, 0.88, 38.61], [3.83, 2.7, 37.49], [1.12, 0.01, 37.49], [4.55, 4.58, 36.37], [0.41, 1.89, 36.39], [2.97, 1.47, 35.08], [2.01, 4.13, 35.22], [3.76, 5.02, 34.47], [1.18, 2.36, 34.51], [4.64, 3.29, 33.81], [0.24, 0.69, 33.7], [3.12, 5.21, 32.38], [1.83, 2.66, 32.41], [3.87, 1.96, 32.24]], "relaxed_positions_A": [[0.54, 2.04, 6.78], [4.63, 4.73, 6.77], [1.22, 0.2, 7.11], [3.96, 2.89, 7.11], [2.32, 4.04, 7.78], [2.85, 1.35, 7.78], [3.86, 5.21, 8.59], [1.31, 2.52, 8.6], [4.62, 3.27, 8.95], [0.55, 0.58, 8.95], [3.13, 0.61, 10.38], [2.04, 3.3, 10.38], [3.87, 2.52, 10.71], [1.3, 5.21, 10.71], [0.26, 1.34, 11.48], [4.92, 4.03, 11.48], [1.3, 2.85, 12.25], [3.88, 0.16, 12.25], [2.04, 4.77, 12.57], [3.14, 2.08, 12.57], [0.55, 2.08, 14.0], [4.63, 4.77, 14.0], [1.29, 0.16, 14.33], [3.88, 2.85, 14.33], [2.33, 4.04, 15.1], [2.85, 1.34, 15.1], [3.88, 5.22, 15.87], [1.29, 2.53, 15.87], [4.63, 3.3, 16.2], [0.55, 0.61, 16.2], [3.14, 0.61, 17.62], [2.04, 3.3, 17.62], [3.88, 2.53, 17.95], [1.3, 5.22, 17.95], [0.26, 1.34, 18.72], [4.92, 4.04, 18.72], [1.3, 2.85, 19.49], [3.88, 0.16, 19.49], [2.04, 4.77, 19.82], [3.14, 2.08, 19.82], [0.55, 2.08, 21.25], [4.63, 4.77, 21.25], [1.29, 0.16, 21.57], [3.88, 2.85, 21.57], [2.33, 4.04, 22.34], [2.85, 1.34, 22.34], [3.88, 5.22, 23.12], [1.29, 2.53, 23.12], [4.63, 3.3, 23.44], [0.55, 0.61, 23.44], [3.14, 0.61, 24.87], [2.04, 3.3, 24.87], [3.88, 2.53, 25.19], [1.3, 5.22, 25.19], [0.26, 1.35, 25.96], [4.92, 4.04, 25.96], [1.3, 2.86, 26.73], [3.88, 0.17, 26.73], [2.05, 4.76, 27.06], [3.13, 2.07, 27.06], [0.59, 2.11, 28.48], [4.61, 4.81, 28.47], [1.29, 0.15, 28.84], [3.89, 2.86, 28.8], [2.33, 4.0, 29.65], [2.86, 1.32, 29.66], [3.91, 5.14, 30.37], [1.28, 2.45, 30.38], [4.7, 3.37, 30.58], [0.53, 0.62, 30.65], [1.02, 2.35, 54.58], [1.94, 4.18, 54.06], [2.89, 1.55, 54.04], [0.33, 1.05, 52.92], [4.78, 3.52, 53.09], [1.21, 4.65, 52.2], [3.7, 1.95, 52.19], [2.08, 2.97, 51.28], [2.9, 0.22, 51.35], [0.34, 5.14, 50.38], [4.58, 2.45, 50.36], [3.81, 4.3, 49.25], [1.1, 1.62, 49.25], [4.6, 0.74, 48.13], [0.3, 3.43, 48.13], [2.82, 2.9, 47.15], [2.08, 0.21, 47.15], [3.75, 1.22, 46.29], [1.16, 3.91, 46.29], [4.67, 4.92, 45.43], [0.24, 2.23, 45.43], [2.9, 1.69, 44.44], [2.01, 4.38, 44.44], [1.22, 0.82, 43.33], [3.69, 3.51, 43.33], [2.01, 2.64, 42.21], [2.89, 5.33, 42.21], [0.24, 4.79, 41.22], [4.67, 2.1, 41.23], [1.16, 3.11, 40.37], [3.75, 0.43, 40.36], [2.08, 1.43, 39.5], [2.83, 4.13, 39.5], [0.31, 3.59, 38.52], [4.6, 0.9, 38.52], [3.81, 2.72, 37.4], [1.1, 0.03, 37.4], [4.54, 4.6, 36.32], [0.38, 1.9, 36.34], [2.88, 1.37, 35.2], [2.02, 4.07, 35.22], [3.73, 5.01, 34.41], [1.18, 2.34, 34.46], [4.57, 3.23, 33.87], [0.22, 0.67, 33.67], [3.1, 5.22, 32.37], [1.83, 2.7, 32.44], [3.87, 1.98, 32.17]], "largest_force_eV_per_A": 0.023}, "run_times": ["structure search with the learned potential PET-MAD and D3 (118 atoms): 181 s on 16 vCPUs (Intel Xeon).", "r²SCAN+rVV10 potentials and edges of a bulk crystal in our DFT code, 2 runs (12 to 20 atoms): 10 to 20 s each on 16 vCPUs (AMD EPYC).", "HSE06 band edges of a bulk crystal in our DFT code (20 atoms): 6 s on 60 vCPUs (AMD EPYC).", "HSE06 band edges of a bulk crystal in our DFT code (12 atoms): 13 s on 16 vCPUs (AMD EPYC).", "r²SCAN+rVV10 relaxation of a slab in our DFT code, 3 runs (48 to 118 atoms): 68 to 1,015 s each on 16 vCPUs (Intel Xeon).", "r²SCAN+rVV10 single point of a slab in our DFT code, 3 runs (48 to 118 atoms): 17 to 100 s each on 16 vCPUs (AMD EPYC)."]}